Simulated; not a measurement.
{"material": "amorphous Al₄₀Si₃₃Sc₂₇ oxide", "family": "silicate, aluminate and oxynitride glasses", "design": {"Al": 40, "Mg": 0, "Sr": 0, "La": 0, "Y": 0, "Sc": 27, "Ta": 0, "Ti": 0, "nitrogen": 0}, "nominal_atomic_percent": {"Al": 15.01, "Si": 12.38, "Sc": 10.13, "O": 62.48}, "method": "One small cell of this glass, which a learned potential quenched from the melt. r²SCAN in the DFT code relaxed the atoms without spin, in a cell whose volume the potential had set, and HSE06 was run on the result. A gap lies between a cell's highest filled and lowest empty levels at Γ, so tail and defect states count. The formation energy is from the elements' crystals and O₂ and N₂ molecules, with no correction. The quench is many orders of magnitude faster than any real melt's, and the glass has no hydrogen or pores, so a deposited film may be denser or lighter. This composition may crystallise or unmix when it is really melted.", "check_against_measurements": "None of these values has been checked against measurements.", "atoms_in_the_cell": {"Al": 12, "O": 50, "Sc": 8, "Si": 10}, "shows_crystalline_order": false, "formation_energy_ev_per_atom": -3.172, "r2scan_gap_ev": 3.821, "hse06_gap_ev": 5.195, "relaxation": {"converged": true, "steps": 5, "energy_change_ev": -0.081, "largest_force_left_ev_per_angstrom": 0.063}, "structure_from_the_learned_potential": {"cubic_cell_side_angstrom": 10.057, "positions_angstrom": {"Al": [[3.119, 0.8, 7.163], [5.548, 1.004, 3.239], [1.965, 4.029, 1.366], [7.321, 8.011, 3.536], [9.673, 4.613, 7.095], [7.469, 2.753, 7.803], [1.563, 2.763, 9.143], [5.34, 3.224, 5.607], [9.455, 7.95, 5.721], [0.094, 7.482, 8.498], [9.145, 4.546, 10.03], [3.548, 6.737, 1.709]], "O": [[3.132, 8.364, 2.19], [4.85, 6.443, 0.57], [6.238, 8.224, 6.437], [3.586, 3.043, 5.402], [2.972, 3.103, 0.272], [8.227, 3.775, 6.125], [2.599, 9.645, 8.284], [6.486, 6.004, 8.418], [0.323, 4.511, 5.291], [1.63, 6.905, 7.791], [5.979, 1.904, 1.812], [4.564, 7.741, 8.401], [2.685, 5.711, 5.73], [8.962, 9.611, 5.048], [3.476, 8.127, 6.079], [1.309, 0.265, 3.087], [4.784, 0.145, 6.879], [8.402, 3.993, 3.49], [8.644, 3.929, 8.494], [1.796, 3.587, 3.067], [0.725, 1.197, 8.858], [8.526, 1.309, 1.552], [3.194, 2.332, 8.044], [4.132, 4.969, 8.506], [6.015, 1.856, 4.74], [0.561, 8.657, 9.766], [1.11, 3.882, 7.783], [5.843, 7.13, 3.624], [0.524, 3.644, 0.372], [8.688, 8.416, 2.311], [8.117, 7.145, 4.914], [6.647, 9.695, 3.685], [1.821, 0.974, 5.989], [3.701, 5.903, 3.356], [9.77, 2.008, 4.563], [3.761, 0.774, 3.094], [5.883, 4.559, 2.852], [1.027, 7.511, 5.212], [7.793, 6.173, 2.074], [2.238, 5.702, 1.347], [8.029, 1.249, 7.04], [2.353, 0.344, 0.729], [0.224, 6.367, 2.743], [5.599, 5.044, 5.33], [9.676, 8.78, 7.299], [9.14, 6.324, 7.272], [9.388, 6.373, 0.122], [5.793, 3.098, 7.305], [7.762, 3.831, 1.043], [6.776, 2.188, 9.456]], "Sc": [[7.081, 6.274, 6.54], [2.919, 4.211, 6.967], [6.843, 0.175, 5.774], [1.638, 5.554, 3.841], [9.344, 0.337, 3.128], [9.941, 0.605, 6.659], [2.164, 1.966, 4.229], [4.708, 3.07, 9.194]], "Si": [[5.01, 6.291, 9.034], [7.417, 4.665, 2.439], [9.185, 3.5, 4.794], [1.53, 9.898, 9.455], [2.664, 9.881, 2.241], [2.186, 7.15, 6.307], [7.305, 2.131, 0.948], [9.233, 6.951, 1.721], [5.206, 5.701, 3.852], [4.737, 8.546, 7.017]]}}, "structure_relaxed_by_dft": {"cubic_cell_side_angstrom": 10.057, "positions_angstrom": {"Al": [[3.119, 0.805, 7.161], [5.547, 0.988, 3.246], [1.96, 4.043, 1.37], [7.312, 8.002, 3.537], [9.674, 4.615, 7.09], [7.472, 2.749, 7.806], [1.564, 2.765, 9.151], [5.338, 3.238, 5.605], [9.482, 7.972, 5.687], [0.126, 7.491, 8.494], [9.14, 4.546, 10.043], [3.541, 6.729, 1.703]], "O": [[3.141, 8.362, 2.179], [4.843, 6.424, 0.565], [6.23, 8.235, 6.453], [3.589, 3.049, 5.4], [2.974, 3.112, 0.274], [8.27, 3.741, 6.14], [2.605, 9.642, 8.276], [6.46, 6.008, 8.396], [0.328, 4.522, 5.281], [1.647, 6.905, 7.777], [5.983, 1.881, 1.814], [4.534, 7.734, 8.398], [2.699, 5.714, 5.711], [8.976, 9.638, 5.038], [3.478, 8.135, 6.068], [1.317, 0.26, 3.084], [4.78, 0.143, 6.871], [8.386, 3.988, 3.509], [8.647, 3.929, 8.504], [1.796, 3.587, 3.069], [0.737, 1.194, 8.851], [8.544, 1.304, 1.544], [3.199, 2.342, 8.042], [4.115, 4.967, 8.507], [6.01, 1.851, 4.747], [0.589, 8.648, 9.773], [1.107, 3.879, 7.776], [5.822, 7.146, 3.614], [0.521, 3.647, 0.377], [8.686, 8.409, 2.314], [8.122, 7.17, 4.918], [6.66, 9.698, 3.701], [1.814, 0.995, 5.998], [3.696, 5.87, 3.339], [9.786, 2.014, 4.55], [3.756, 0.78, 3.089], [5.874, 4.558, 2.869], [1.044, 7.507, 5.191], [7.761, 6.17, 2.085], [2.204, 5.724, 1.353], [8.018, 1.232, 7.048], [2.356, 0.345, 0.728], [0.172, 6.329, 2.781], [5.606, 5.062, 5.338], [9.712, 8.776, 7.28], [9.15, 6.324, 7.276], [9.387, 6.359, 0.153], [5.799, 3.098, 7.301], [7.758, 3.822, 1.054], [6.774, 2.181, 9.458]], "Sc": [[7.103, 6.309, 6.561], [2.903, 4.236, 6.962], [6.848, 0.18, 5.779], [1.638, 5.552, 3.824], [9.356, 0.331, 3.109], [9.941, 0.613, 6.672], [2.155, 1.958, 4.232], [4.677, 3.074, 9.185]], "Si": [[4.999, 6.299, 9.029], [7.407, 4.652, 2.449], [9.204, 3.503, 4.793], [1.541, 9.903, 9.452], [2.668, 9.873, 2.236], [2.196, 7.152, 6.29], [7.31, 2.109, 0.942], [9.207, 6.927, 1.748], [5.203, 5.714, 3.859], [4.721, 8.55, 7.023]]}}, "run_times": ["a learned potential's quench at 7 K/ps in LAMMPS, 4 melts to a run, 4 runs (397 to 400 atoms): 3,647 to 4,753 s each on 4 vCPUs (AMD EPYC).", "a learned potential's quench of 6 small cells in LAMMPS (80 atoms): 310 s on 4 vCPUs (AMD EPYC).", "r²SCAN relaxation, 6 runs (80 atoms): 17 to 115 s each on 16 vCPUs (AMD EPYC, Intel Xeon).", "r²SCAN single point, 6 runs (80 atoms): 6 to 14 s each on 16 vCPUs (AMD EPYC, Intel Xeon).", "HSE06 single point, 6 runs (80 atoms): 16 to 24 s each on 16 vCPUs (AMD EPYC)."]}